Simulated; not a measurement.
{"formula": "LuCu2O4", "space_group": "C2/c", "property": "infrared spectrum", "method": {"name": "r²SCAN, from the harmonic vibrations at Γ and the Born charges, with those charges from Berry phases, and with the electronic permittivity in PBEsol+U (U = 7 eV on Cu)", "program": "dft", "known_error": "In our tests of r²SCAN on 200 measured infrared and Raman lines of 41 crystals, half of the frequencies were within 1.6% and nine in ten within 7%, soft ones worst, but no intensity was compared with a measurement; none of those tests was on a magnet."}, "notes": ["By symmetry, the optical modes are 7Ag + 8Bg, seen in Raman spectra alone; and 12Au + 12Bu, seen in infrared spectra alone.", "The lines are at their harmonic, transverse frequencies. Stability away from Γ wasn't calculated. Intensities are areas, averaged over directions and for a mole of the formula as it's written. A relative one has the largest as 100, and is null where symmetry forbids the line. Brackets give the direction of the field that is absorbed. Only the main shares of the kinetic energy are given. A line with no motion named may still stretch bonds.", "The remaining notes are on the crystal's structure and ground state.", "r²SCAN can choose the wrong magnetic order, or give one to a crystal that really has none."], "caution": "Some of these results are doubtful; see the notes after them.", "values": {"infrared_active_lines": 24, "strongest_line_cm-1": 594, "its_intensity_km_per_mol": 710, "total_intensity_km_per_mol": 3508, "highest_polar_longitudinal_frequency_cm-1": 664, "lines": [{"frequency_cm-1": 136, "symmetry": "Bg", "relative_intensity": null, "raman_active": true, "kinetic_energy": "Lu 99%"}, {"frequency_cm-1": 141, "symmetry": "Bu (⊥ b)", "relative_intensity": 2, "raman_active": false, "kinetic_energy": "Cu 68%, Lu 30%"}, {"frequency_cm-1": 142, "symmetry": "Bg", "relative_intensity": null, "raman_active": true, "kinetic_energy": "Lu 99%"}, {"frequency_cm-1": 146, "symmetry": "Au (∥ b)", "relative_intensity": 8, "raman_active": false, "kinetic_energy": "Cu 53%, Lu 38%"}, {"frequency_cm-1": 148, "symmetry": "Ag", "relative_intensity": null, "raman_active": true, "kinetic_energy": "Lu 100%"}, {"frequency_cm-1": 154, "symmetry": "Bu (⊥ b)", "relative_intensity": 10, "raman_active": false, "kinetic_energy": "Cu 50%, Lu 44%"}, {"frequency_cm-1": 174, "symmetry": "Au (∥ b)", "relative_intensity": 0, "raman_active": false, "kinetic_energy": "Cu 90%"}, {"frequency_cm-1": 183, "symmetry": "Bu (⊥ b)", "relative_intensity": 10, "raman_active": false, "kinetic_energy": "Cu 75%, O 16%"}, {"frequency_cm-1": 188, "symmetry": "Au (∥ b)", "relative_intensity": 6, "raman_active": false, "kinetic_energy": "Cu 75%, O 18%"}, {"frequency_cm-1": 199, "symmetry": "Au (∥ b)", "relative_intensity": 0, "raman_active": false, "kinetic_energy": "Cu 70%, O 29%"}, {"frequency_cm-1": 201, "symmetry": "Bu (⊥ b)", "relative_intensity": 1, "raman_active": false, "kinetic_energy": "Cu 84%"}, {"frequency_cm-1": 210, "symmetry": "Au (∥ b)", "relative_intensity": 0, "raman_active": false, "kinetic_energy": "Cu 83%, O 15%"}, {"frequency_cm-1": 248, "symmetry": "Bu (⊥ b)", "relative_intensity": 34, "raman_active": false, "kinetic_energy": "Cu 66%, O 23%"}, {"frequency_cm-1": 262, "symmetry": "Bu (⊥ b)", "relative_intensity": 3, "raman_active": false, "kinetic_energy": "Cu 73%, O 23%"}, {"frequency_cm-1": 305, "symmetry": "Ag", "relative_intensity": null, "raman_active": true, "kinetic_energy": "O 100%"}, {"frequency_cm-1": 308, "symmetry": "Au (∥ b)", "relative_intensity": 30, "raman_active": false, "kinetic_energy": "Cu 89%"}, {"frequency_cm-1": 333, "symmetry": "Bg", "relative_intensity": null, "raman_active": true, "kinetic_energy": "O 99%"}, {"frequency_cm-1": 343, "symmetry": "Bg", "relative_intensity": null, "raman_active": true, "kinetic_energy": "O 100%"}, {"frequency_cm-1": 345, "symmetry": "Ag", "relative_intensity": null, "raman_active": true, "kinetic_energy": "O 100%"}, {"frequency_cm-1": 361, "symmetry": "Bu (⊥ b)", "relative_intensity": 42, "raman_active": false, "kinetic_energy": "O 93%"}, {"frequency_cm-1": 384, "symmetry": "Bu (⊥ b)", "relative_intensity": 10, "raman_active": false, "kinetic_energy": "O 93%"}, {"frequency_cm-1": 404, "symmetry": "Bg", "relative_intensity": null, "raman_active": true, "kinetic_energy": "O 100%", "motion": "stretches Cu–O"}, {"frequency_cm-1": 429, "symmetry": "Au (∥ b)", "relative_intensity": 16, "raman_active": false, "kinetic_energy": "O 86%"}, {"frequency_cm-1": 449, "symmetry": "Ag", "relative_intensity": null, "raman_active": true, "kinetic_energy": "O 100%", "motion": "stretches Cu–O"}, {"frequency_cm-1": 452, "symmetry": "Au (∥ b)", "relative_intensity": 2, "raman_active": false, "kinetic_energy": "O 92%"}, {"frequency_cm-1": 473, "symmetry": "Bu (⊥ b)", "relative_intensity": 53, "raman_active": false, "kinetic_energy": "O 68%, Cu 32%", "motion": "stretches Cu–O"}, {"frequency_cm-1": 488, "symmetry": "Bg", "relative_intensity": null, "raman_active": true, "kinetic_energy": "O 100%"}, {"frequency_cm-1": 511, "symmetry": "Bu (⊥ b)", "relative_intensity": 49, "raman_active": false, "kinetic_energy": "O 73%, Cu 27%", "motion": "stretches Cu–O"}, {"frequency_cm-1": 514, "symmetry": "Au (∥ b)", "relative_intensity": 40, "raman_active": false, "kinetic_energy": "O 71%, Cu 29%", "motion": "stretches Cu–O"}, {"frequency_cm-1": 518, "symmetry": "Ag", "relative_intensity": null, "raman_active": true, "kinetic_energy": "O 100%", "motion": "stretches Cu–O"}, {"frequency_cm-1": 524, "symmetry": "Au (∥ b)", "relative_intensity": 4, "raman_active": false, "kinetic_energy": "O 80%, Cu 20%", "motion": "stretches Cu–O"}, {"frequency_cm-1": 536, "symmetry": "Ag", "relative_intensity": null, "raman_active": true, "kinetic_energy": "O 100%", "motion": "stretches Cu–O"}, {"frequency_cm-1": 540, "symmetry": "Bg", "relative_intensity": null, "raman_active": true, "kinetic_energy": "O 100%", "motion": "stretches Cu–O"}, {"frequency_cm-1": 557, "symmetry": "Bg", "relative_intensity": null, "raman_active": true, "kinetic_energy": "O 100%", "motion": "stretches Cu–O"}, {"frequency_cm-1": 594, "symmetry": "Bu (⊥ b)", "relative_intensity": 100, "raman_active": false, "kinetic_energy": "O 78%, Cu 22%", "motion": "stretches Cu–O"}, {"frequency_cm-1": 609, "symmetry": "Ag", "relative_intensity": null, "raman_active": true, "kinetic_energy": "O 100%", "motion": "stretches Cu–O"}, {"frequency_cm-1": 619, "symmetry": "Au (∥ b)", "relative_intensity": 63, "raman_active": false, "kinetic_energy": "O 80%, Cu 20%", "motion": "stretches Cu–O"}, {"frequency_cm-1": 628, "symmetry": "Bu (⊥ b)", "relative_intensity": 6, "raman_active": false, "kinetic_energy": "O 78%, Cu 22%", "motion": "stretches Cu–O"}, {"frequency_cm-1": 662, "symmetry": "Au (∥ b)", "relative_intensity": 2, "raman_active": false, "kinetic_energy": "O 86%", "motion": "stretches Cu–O"}]}, "structure": {"cell": {"a": 7.741, "b": 9.492, "c": 5.531, "beta": 133.64}, "sites": [["Lu", "4e", 0, 0.3752, 0.25], ["Cu", "4a", 0, 0, 0], ["Cu", "4c", 0.25, 0.25, 0], ["O", "8f", 0.1563, 0.1794, 0.2028], ["O", "8f", 0.2055, 0.4258, 0.0965]], "relaxed_in": "r²SCAN", "starting_structure": "a guess, made by putting other elements into another crystal's structure, and relaxing or resizing it with learned potentials"}, "ground_state": {"method": "r²SCAN", "program": "dft", "energy_above_hull_meV_per_atom": 0, "magnetic_order": "antiferromagnetic"}, "notes_on_the_results": {"notes": ["HSE06 gave no electronic permittivity. The response to a field didn't converge with the k-points of our usual mesh, and no finer one was run. So PBEsol stood in for HSE06, with a U of 7 eV on Cu. In our tests PBEsol+U's value was 8 to 34% above HSE06's in seven magnets, and 81% in one with a narrow gap, so it doesn't compare well with another crystal's in HSE06.", "The Born charges, as means over directions and each element's atoms, are 4.04 for Lu, 1.68 for Cu and −1.85 for O.", "The remaining notes are on the crystal's structure and ground state.", "Without a U, the gap in r²SCAN of a compound with moments on an open d shell can be several times too narrow."]}, "run_times": {"this_property": ["r²SCAN finite-difference Γ-point phonons with their ground state (14 atoms, 245 k-points, spin-polarised): 34 min on 16 vCPUs (AMD EPYC).", "r²SCAN single point with Berry-phase polarisation, 22 runs (14 atoms, 7×7×7 k-mesh, spin-polarised): 2.1 to 3.7 min each on 16 vCPUs (AMD EPYC), summing to 63 min.", "HSE06 single point (14 atoms, 60 k-points, spin-polarised): 46 s on 16 vCPUs (AMD EPYC).", "HSE06 DFPT permittivity and Born charges with their ground state (14 atoms, 60 k-points, spin-polarised): 23 min on 32 vCPUs (AMD EPYC).", "PBEsol+U single point, 4 runs (14 atoms, spin-polarised): from 10 s (32 k-points, light settings) to 21 s (4×4×4 k-mesh) on 4 vCPUs (AMD EPYC), summing to 59 s.", "PBEsol+U single point (14 atoms, 245 k-points, spin-polarised): 17 s on 16 vCPUs (AMD EPYC).", "PBEsol+U search for the lowest filling of the orbitals, 2 runs (14 atoms, 16 k-points, spin-polarised, light settings): 11 s each on 4 vCPUs (AMD EPYC).", "PBEsol+U single point with band energies, 3 runs (14 atoms, 245 k-points, spin-polarised): from 18 s (bands at 39 k-points) to 32 s (bands at 448 k-points) on 16 vCPUs (AMD EPYC), summing to 68 s.", "PBEsol+U DFPT permittivity and Born charges with their ground state (14 atoms, 245 k-points, 768-point k-mesh for the field's response in a reduced basis, spin-polarised): 11 min on 32 vCPUs (AMD EPYC).", "Together these used 45 vCPU-hours."]}}